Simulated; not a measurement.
{"property": "local vibrational modes of a defect", "host": "wurtzite GaN", "formula": "GaN", "defect": "an interstitial N", "symbol": "N_i", "charge": "-1", "space_group_of_the_host": "P6_3mc", "series": ["Local modes of an interstitial atom in wurtzite GaN", "Local modes of N_i in wurtzite GaN, by charge", "Local modes of N_i(-1) across hosts"], "method": "Every value is calculated by DFT, and not measured, in the plane-wave PAW program VASP 6.6.1, and is in the meta-GGA r²SCAN unless it's under another method's name. The cell has 72 sites, on the lattice of r²SCAN in our DFT code, with one mean-value k-point, a cutoff of 500 eV and the PAW files Ga_d_GW and N_GW_new. Its charge has a uniform background, and its forces no correction for that. Each run began with a rough one in PBEsol, from neutral atoms, whose mismatch in charge can set off a BRMIX warning there. The form and spin that it starts from were the lowest at this charge in HSE06, in a search of many sites, shapes and spins in our DFT code, on an earlier build, in which this charge is stable for some Fermi levels. That leaves out states whose carrier spreads into the host's bands. Such a search misses a lower form in about 4% of cases. r²SCAN relaxed that start, and moved the light atom (N#1) by ±0.02 Å along three axes. The other force constants began as the perfect supercell's in r²SCAN, with guessed springs for new bonds. Those that a local mode needs were then calculated, by further moves along it, until at least 95% of it lay along calculated moves. That analysis is by our own code. To compare methods, the screened hybrid HSE06 and the GGAs PBEsol and RPBE were each set to relax the defect in that cell, and to move it there along the highest of those modes, up to three (only the highest of a degenerate set), allowing for a small change in their shape. All keep that one lattice. Each method's own would change its values. There is no dispersion term, spin–orbit coupling, temperature or zero-point expansion of the lattice.", "lab_check": "For modes of heavier atoms, r²SCAN passed a check against 45 measured lines in semiconductors, with none in an oxide. It found no mode for one. Its harmonic values of the rest were 2.0% off on average and 9% at worst, and its changes between defects in one host were 8% off, with the right sign in 269 of the 270 that were over 3%. HSE06 was about 2% off, and PBEsol and RPBE 3 to 4% too low. Over both H and heavier atoms, 45 isotope shifts were 4.6% off. Most of the measured lines were read in abstracts, reviews and tables, and no mode in a gap of the host's bands was among them.", "known_error": "In 95 defects in oxides, nitrides and other crystals with wide gaps, a cell of about twice this size changed local modes by 0.5% on average and 2.6% at most, but for one that relaxed otherwise. A 2×2×2 k-mesh changed those of about 120 defects by 0.2% on average and 3% at most. Harder PAW files at 950 eV changed 115 defects' modes by 0.5% on average and 7% at most. Moving every atom changed three defects' by at most 0.2%. A mode near a band's edge can count as local in one cell and not in another, and one can be missed if it's weakly localised, above all in a gap, or if it lies mostly on a displaced neighbour. Under 1,000 cm⁻¹ HSE06's values, which come from its forces, are now and then rough. ", "definitions": "A local mode here lies outside the perfect crystal's phonon bands (over 1% above their top, or in a gap and 2.5% clear of them), and has at least 30% of its kinetic energy on the light atoms and their neighbours. The defect's other atoms may have modes of their own, which are given apart, and only where they were calculated and lie over 2% above the bands. The point group is that of the atoms within about 3 Å of the defect, to 0.05 Å. Modes that it makes degenerate are given as one, at their mean, since the cell's shape and its k-points can split them, and can lower the point group too. Wavenumbers are harmonic unless they're called anharmonic, and are for each element's commonest isotope. Whether a mode shows in infrared absorption or Raman scattering isn't calculated. A light atom's force constants and own wavenumbers are with every other atom held, along its three principal axes, and aren't lines of a spectrum. Its quartiles are those of the wavenumbers among which its kinetic energy along that axis is shared once all atoms move. Inside the host's bands these are rough, since they rest mostly on the perfect crystal's force constants, and are no sharp lines. A small v is a vacancy.", "structure_in_r²SCAN": {"shape": "One N lies 0.81 Å from a 4-fold site of N, with 1 N at 1.45 Å and 3 Ga at 1.84 to 2.27 Å. Of the host's other atoms, these have drawn apart: Ga–N from 1.95 to 2.63 Å and Ga–N from 1.95 to 2.63 Å.", "point_group": "Cs", "atoms_Å": {"N#1": "0.000 0.000 0.000", "N#2": "0.860 -0.503 -1.052", "Ga#3": "-1.430 -1.162 0.066", "Ga#4": "0.305 1.818 0.064", "Ga#5": "0.356 -0.205 2.229", "Ga#6": "0.450 -0.260 -2.809", "N#7": "0.396 -0.224 4.374"}, "largest_force_left_eV/Å": 0.009}, "electrons_in_r²SCAN": {"net_spin_μB": 0, "least_gap_within_one_spin_at_the_k_point_eV": 1.76, "energies_of_other_net_spins_above_it_unrelaxed_eV": {"2 μB": 2.06}}, "top_of_the_host's_phonon_bands_in_r²SCAN": "742 cm⁻¹, from the force constants of a perfect cell of 156 sites. Those lack the long-range field of the longest longitudinal optical waves, which may lie higher, or in a gap. Without that field a gap among the optical bands can also close, and a mode in it then isn't listed.", "local_modes": [{"r²SCAN_wavenumber_cm⁻¹": 1062, "degeneracy": 1, "lies": "43% above the host's phonon bands", "motion": "It mainly stretches N#2–N#1.", "shares_of_its_kinetic_energy": {"N#2": 0.55, "N#1": 0.44}, "moves_for_a_longest_of_1": {"N#1": "-0.59 0.34 0.59", "N#2": "0.52 -0.30 -0.80"}, "changes_of_bonds_with_those_moves": {"N#1–N#2": 1.89, "N#1–Ga#3": -0.27, "N#1–Ga#4": -0.27, "N#1–Ga#5": -0.46}, "direction_of_N#1's_move": "49° from the c axis", "isotopes_in_r²SCAN": [{"change": "¹⁵N in place of ¹⁴N at N#1", "wavenumber_cm⁻¹": 1046, "shift_cm⁻¹": -15.5}, {"change": "¹⁵N in place of ¹⁴N at N#2", "wavenumber_cm⁻¹": 1042, "shift_cm⁻¹": -19.3}], "by_method_cm⁻¹": {"r²SCAN": 1062, "HSE06": 1120, "PBEsol": 1073, "RPBE": 1061}, "methods'_range_as_%_of_their_mean": 5.5}, {"r²SCAN_wavenumber_cm⁻¹": 916, "degeneracy": 1, "lies": "23% above the host's phonon bands", "motion": "It's mostly a motion of other atoms, with under a tenth of its kinetic energy on N#1.", "shares_of_its_kinetic_energy": {"N#2": 0.89, "Ga#6": 0.03}, "moves_for_a_longest_of_1": {"N#1": "-0.09 0.06 0.04", "N#2": "0.64 -0.37 0.67", "Ga#6": "-0.02 0.01 -0.08"}, "changes_of_bonds_with_those_moves": {"N#1–N#2": 0.13}, "isotopes_in_r²SCAN": [{"change": "¹⁵N in place of ¹⁴N at N#2", "wavenumber_cm⁻¹": 889, "shift_cm⁻¹": -27.4}], "by_method_cm⁻¹": {"r²SCAN": 916, "HSE06": 919, "PBEsol": 892, "RPBE": 895}, "methods'_range_as_%_of_their_mean": 3.1}, {"r²SCAN_wavenumber_cm⁻¹": 863, "degeneracy": 1, "lies": "16% above the host's phonon bands", "shares_of_its_kinetic_energy": {"N#1": 0.86, "Ga#3": 0.04, "Ga#4": 0.04}, "moves_for_a_longest_of_1": {"N#1": "0.50 0.86 0.00", "Ga#3": "-0.07 -0.07 0.00", "Ga#4": "-0.02 -0.09 0.00"}, "changes_of_bonds_with_those_moves": {"N#1–Ga#3": 1.03, "N#1–Ga#4": -1.03}, "direction_of_N#1's_move": "90° from the c axis", "isotopes_in_r²SCAN": [{"change": "¹⁵N in place of ¹⁴N at N#1", "wavenumber_cm⁻¹": 838, "shift_cm⁻¹": -24.9}], "by_method_cm⁻¹": {"r²SCAN": 863, "HSE06": 868, "PBEsol": 834, "RPBE": 842}, "methods'_range_as_%_of_their_mean": 3.9}, {"r²SCAN_wavenumber_cm⁻¹": 482, "degeneracy": 1, "lies": "in the gap between the host's phonon bands, from 342 to 538 cm⁻¹", "shares_of_its_kinetic_energy": {"N#1": 0.35, "N#2": 0.18, "N#7": 0.1, "Ga#4": 0.06, "Ga#3": 0.06, "Ga#6": 0.06}, "moves_for_a_longest_of_1": {"N#1": "0.86 -0.51 -0.07", "N#2": "0.50 -0.28 -0.44", "Ga#3": "-0.17 -0.09 0.00", "Ga#4": "-0.01 0.19 0.00", "Ga#5": "-0.05 0.03 0.00", "Ga#6": "-0.01 0.00 0.18", "N#7": "-0.02 0.01 0.55"}, "changes_of_bonds_with_those_moves": {"N#1–Ga#3": 0.54, "N#1–Ga#4": 0.55, "N#1–Ga#5": -0.13}, "direction_of_N#1's_move": "86° from the c axis", "isotopes_in_r²SCAN": [{"change": "¹⁵N in place of ¹⁴N at N#1", "wavenumber_cm⁻¹": 477, "shift_cm⁻¹": -5.2}]}, {"r²SCAN_wavenumber_cm⁻¹": 385, "degeneracy": 1, "lies": "in the gap between the host's phonon bands, from 342 to 538 cm⁻¹", "shares_of_its_kinetic_energy": {"N#1": 0.47, "Ga#6": 0.17, "Ga#3": 0.06, "Ga#4": 0.06, "N#2": 0.03}, "moves_for_a_longest_of_1": {"N#1": "-0.28 0.16 -0.95", "N#2": "0.17 -0.10 -0.17", "Ga#3": "0.13 0.08 0.07", "Ga#4": "0.00 -0.15 0.06", "Ga#5": "0.01 -0.01 -0.08", "Ga#6": "-0.01 0.01 0.27"}, "changes_of_bonds_with_those_moves": {"N#1–N#2": -0.21, "N#1–Ga#3": -0.23, "N#1–Ga#4": -0.23, "N#1–Ga#5": 0.91}, "direction_of_N#1's_move": "19° from the c axis", "isotopes_in_r²SCAN": [{"change": "¹⁵N in place of ¹⁴N at N#1", "wavenumber_cm⁻¹": 379, "shift_cm⁻¹": -5.9}]}], "light_atoms_in_r²SCAN": [{"atom": "N#1", "neighbours_Å": {"N#2": 1.449, "Ga#3": 1.844, "Ga#4": 1.845, "Ga#5": 2.267}, "principal_axes": [{"axis": "-0.52 -0.86 0.01", "force_constant_eV/Å²": 34.1, "own_wavenumber_cm⁻¹": 814, "quartiles_cm⁻¹": [860, 860, 860]}, {"axis": "0.67 -0.41 -0.62", "force_constant_eV/Å²": 31.5, "own_wavenumber_cm⁻¹": 782, "quartiles_cm⁻¹": [470, 600, 1060]}, {"axis": "0.54 -0.31 0.78", "force_constant_eV/Å²": 8.32, "own_wavenumber_cm⁻¹": 402, "quartiles_cm⁻¹": [320, 380, 380]}]}], "bonds_by_method_Å": {"N#1–N#2": {"r²SCAN": 1.449, "HSE06": 1.437, "PBEsol": 1.437, "RPBE": 1.446}}, "host_crystal": {"primitive_cell_Å": ["3.1839 0.0000 0.0000", "-1.5920 2.7574 0.0000", "0.0000 0.0000 5.1846"], "supercell_matrices": {"72 sites": [[-2, 1, 1], [2, -1, 1], [3, 3, 1]]}}, "run_times": ["r²SCAN relaxation, force constants and local modes, in VASP, in the small cell (73 atoms): 4,341 s on 16 vCPUs (AMD EPYC).", "HSE06 relaxation and displacements, in VASP, in the small cell (73 atoms): 2,106 s on 32 vCPUs (Intel Xeon).", "PBEsol relaxation and displacements, in VASP, in the small cell (73 atoms): 837 s on 16 vCPUs (AMD EPYC).", "RPBE relaxation and displacements, in VASP, in the small cell (73 atoms): 379 s on 16 vCPUs (AMD EPYC).", "r²SCAN single point at another spin, in VASP, in the small cell (73 atoms): 282 s on 16 vCPUs (AMD EPYC)."]}